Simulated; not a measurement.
{"formula": "La2CS", "space_group": "R-3m", "property": "orbital make-up of the electronic states", "method": {"name": "r²SCAN, with Löwdin's projections of the states", "program": "our DFT code", "known_error": "In our tests on 61 crystals, our DFT code and VASP agreed within 0.05 eV on a centre and 1 point on a share nine times in ten, but another choice of orbitals often changes a share by 10 to 60% of itself, and typically moves a centre by 0.1 eV, or by 0.3 for an early metal's d and 0.7 for a metal's p."}, "notes": ["Our DFT code projects the states on free atoms' orbitals, made orthogonal by Löwdin's method, and our own script averages over energy, so counts and shares are approximate.", "A shell's centre is the mean energy of the middle 80% of its filled states, over all its element's atoms, and its marks are the means around their 10% and 90% points. Its count includes its share of the bonds, so a formally empty shell has one too.", "Energies are from the Fermi level, and states are counted down to −12 eV, or −17 for La 5d, C 2p and S 3p. A shell may have gaps between its marks, so its centre is a mean and needn't be a level. Weight in a distant band can pull a mark far out, and the centre too.", "Densities of states are of both spins, and are converged to about 5%, except beside narrow peaks and in dips. Those at the Fermi level are averaged over about 0.1 eV, so beside a steep edge they take in its tail.", "The rest of the states lies in shells that aren't named, such as most elements' outer s, or in no orbital, as between the atoms. Most metals' empty p shells aren't projected on, so their neighbours' counts and shares take in part of that weight.", "The d shell of La is wide enough to take in part of the neighbours' states, so its weight in the filled states and at the Fermi level can be too high.", "The f shell of La is empty in the free atom, so its count is mixed in from other states, and its weight in the filled states and at the Fermi level depends much on the projection."], "caution": "The crystal's structure or ground state is in some doubt; see the notes after the results.", "values": {"filled_shells": {"La 5d": {"electrons_per_atom": 1.8, "centre_eV": null, "lower_mark_eV": null, "upper_mark_eV": -0.4}, "La 4f": {"electrons_per_atom": 0.2, "centre_eV": -1.31, "lower_mark_eV": -4.6, "upper_mark_eV": -0.4}, "C 2p": {"electrons_per_atom": 3.3, "centre_eV": -0.59, "lower_mark_eV": -3.0, "upper_mark_eV": -0.2}, "S 3p": {"electrons_per_atom": 4.7, "centre_eV": -3.28, "lower_mark_eV": -3.9, "upper_mark_eV": -2.3}}, "states_at_the_fermi_level_per_eV_per_atom": 0.074, "mean_states_per_eV_per_atom_in_ranges_from_the_fermi_level": {"−1.5 to 0 eV": 1.0, "−0.3 to 0 eV": 0.78, "0 to 0.3 eV": 0.054, "0 to 1.5 eV": 0.23}, "shares_at_the_fermi_level_percent": {"C 2p": 55, "La 5d": 30, "S 3p": 5, "La 4f": 2, "the rest": 8}, "states_at_the_fermi_level_per_eV_per_atom_of_its_element": {"La 5d": 0.045, "La 4f": 0.003, "C 2p": 0.16, "S 3p": 0.016}}, "structure": {"cell": {"a": 4, "c": 20.478}, "sites": [["La", "6c", 0, 0, 0.2615], ["C", "3a", 0, 0, 0], ["S", "3b", 0, 0, 0.5]], "relaxed_in": "r²SCAN", "starting_structure": "a guess, made by putting other elements into a known structure and scaling its cell"}, "ground_state": {"method": "r²SCAN", "program": "our DFT code", "energy_above_hull_meV_per_atom": 70, "magnetic_order": "none"}, "notes_on_the_results": {"notes": ["Part of La 5d lies far down, among the s bands, which pull its lower mark down to −10.4 eV, and can pull its centre too, which comes out at −2.46 eV, so neither is given as a value.", "Within 1.5 eV of the Fermi level the density of states, per eV and atom and averaged over about 0.1 eV, is highest (2.26) at −0.55 eV. It stays above half of that from −0.83 to −0.23 eV. Within 1.5 eV of the Fermi level it is lowest (0.040) at the lower end of that range.", "The remaining notes are on the crystal's structure and ground state.", "The ground state's bands, in r²SCAN, touch or overlap only slightly, and that functional can close a real gap."]}, "run_times": {"this_property": ["Our DFT code, r²SCAN single point with density of states (4 atoms, 10×10×10 k-mesh, 19×19×19 k-mesh for the density of states): 12 s on 16 vCPUs (AMD EPYC)."]}}